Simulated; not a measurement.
{"formula": "Rb2Pd3HfS6", "space_group": "Fmmm", "property": "effective masses", "method": {"name": "r²SCAN without spin–orbit coupling or phonons, as the bare bands' conductivity masses, averaged over each edge's carriers at 300 K", "program": "The DFT code and BoltzTraP2 26.3.1", "known_error": "In our tests against HSE06 with spin–orbit coupling, r²SCAN's mean masses were 8% off for the electrons of 12 semiconductors and 13% off for the holes of nine, which were mostly too light."}, "notes": ["A carrier's mass is the harmonic mean over directions.", "The distance to the next band is the least at one k-point, among the states within 0.1 eV of the edge.", "Values are capped at 50 mₑ. A heavier mass is only rough, and the interpolation's noise can make it far too light.", "Coordinates of k are in the reciprocal axes of the conventional cell.", "The remaining notes are on the crystal's structure and ground state.", "The gap in r²SCAN is typically 20 to 30% too narrow, by our tests."], "structure": {"cell": {"a": 9.691, "b": 14.525, "c": 16.742}, "sites": [["Rb", "8f", 0.25, 0.25, 0.25], ["Rb", "8h", 0, 0.1948, 0], ["Pd", "8g", 0.3306, 0, 0], ["Pd", "16n", 0.1649, 0, 0.1619], ["Hf", "8i", 0, 0, 0.3329], ["S", "16m", 0, 0.1054, 0.2088], ["S", "32p", 0.1806, 0.1067, 0.3954]], "relaxed_in": "r²SCAN", "starting_structure": "a guess, made by putting other elements into another crystal's structure, and relaxing or resizing it with learned potentials"}, "values": {"electron_mass_mₑ": 0.89, "electron_masses_by_direction_mₑ": {"along a": 0.7, "along c": 0.77, "along b": 1.6}, "electron_density_of_states_mass_mₑ": 1.3, "effective_density_of_conduction_states_at_300_K_per_cm3": 3.6e+19, "conduction_bottom_at": "zone-boundary point k = (0, 1, 1)", "distance_to_the_next_conduction_band_eV": 0.14, "hole_mass_mₑ": 2.2, "hole_masses_by_direction_mₑ": {"along a": 1.3, "along c": 1.7, "along b": "over 50"}, "hole_density_of_states_mass_mₑ": 5.4, "effective_density_of_valence_states_at_300_K_per_cm3": 3.2e+20, "valence_top_at": "near k = (0.67, 0, 0)", "distance_to_the_next_valence_band_eV": 0.09}, "ground_state": {"method": "r²SCAN", "program": "dft", "energy_above_hull_meV_per_atom": 0, "magnetic_order": "none"}, "notes_on_the_results": {"notes": ["Holes, whose edge lies at a point near k = (0.67, 0, 0): 1.26 mₑ along a, 1.68 along c and 240 along b, with a harmonic mean of 2.15. Their density-of-states mass, with all bands and valleys, is 5.45 mₑ. At the edge's own wavevector, the next band lies 0.32 eV lower. Among the states within 0.1 eV of the edge, that vertical distance falls to about 0.09 eV."]}, "run_times": {"this_property": ["r²SCAN single point with band energies, 5 runs (24 atoms, 16 k-points): from 12 s (bands at 24 k-points) to 2.4 min (bands at 320 k-points) on 16 vCPUs (Intel Xeon), summing to 5.0 min.", "BoltzTraP2, band interpolation and Boltzmann transport (24 atoms, 7 bands, 406 irreducible k-points): 3 s on 4 vCPUs (AMD EPYC).", "Together these used 81 vCPU-minutes."]}}